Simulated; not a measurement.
{"property": "binding of a point defect to a dislocation", "host": "Ta", "host_structure": "bcc", "dislocation": "1/2⟨111⟩ 71° mixed dislocation", "burgers_vector": "1/2⟨111⟩, 2.84 Å long", "line": "⟨111⟩", "glide_plane": "{110}", "defect": "P in place of Ta", "series": ["Substitutes for Ta, and its vacancy, at the 1/2⟨111⟩ 71° mixed dislocation in Ta, by defect", "P in place of Ta at the dislocations of Ta, by dislocation", "Substitutional P at the 1/2⟨111⟩ 71° mixed dislocation in bcc elements, by host"], "definition": "The defect's energy in the perfect crystal less that at its best place found at the core, each over the same cell without it, so that a positive value means attraction. The defect is defined by the atoms added and removed, and may take any shape.", "cell": "A periodic cell of 414 atoms, 8.5 Å long along the line, has two straight dislocations of opposite sign. Each lies 19 Å from the nearest other, and the cell was strained to cancel its mean normal stresses across the line, which leaves shear stresses of up to 0.2 GPa. One dislocation takes the defect.", "method": "Plane-wave PAW DFT in our DFT code, at 0 K, with no vibrations or spin–orbit coupling. Every run has a cutoff of 330 eV (the middle of its fade, and below the program's default for many elements), with our DFT code's larger frozen core for Ta, and Gaussian smearing of 0.25 eV. PBEsol relaxed the structures, at its own lattice. The values in r²SCAN and RPBE are single points on those, scaled to each one's own volume. Each supercell's energy follows our DFT code's search for lower electronic states, magnetic ones included. The reference is a perfect supercell of 216 atoms with the same length along the line. Forces are under 0.02 eV/Å, with the atoms over 11 Å across the line from the defect held, on a 1×1×2 k-mesh that is shifted by a quarter step. Half-shifted meshes of 2×2×7 and 3×3×7 in the two cells, run from the same moments with no new search, change PBEsol's binding by -0.04 eV, which is added to each method's value. They also decide between places within 0.08 eV.", "search": "At the core the learned potential PET-MAD made 33 relaxations, from unlike sites and from random leaps. DFT relaxed 4 structures: the lowest of those and some sites picked for their strain or bonding. The perfect crystal was searched likewise, with 1 in DFT.", "known_errors": "This kind of calculation narrowly missed its check against measurements. r²SCAN gave 9 of 13 bindings within a factor of 1.5 (median error 18%), while H in Al, N in Fe, O in Ta and Ag in Al were 36 to 70% too weak. Differences between like cases had 13 of 16 signs right, but a median error of 53%, where 50% was allowed. That covers only the hosts Al, Fe, Ni, Cu, Ag, Ta and W. In a test with embedded-atom potentials, this cell bound a vacancy 14% more strongly in W and 15% more strongly in Fe than a cell over twice as wide. In 5 DFT repeats, a line at least half as long again changed the binding by 0.015 eV (3%) on average. In 11 random cases, a search twice as wide and from another seed changed none by over 0.03 eV (3%). On nine bindings in Al, Cu, Mo and W, eight of them in smaller cells, r²SCAN in VASP differed by 0.012 eV (2%) on average, and by at most 0.035 eV (9%). On 27 in Al, Nb and Ta it differed by 0.029 eV (4%) on average, and most for Fe, whose moments differed too: by 0.12 eV (14%) in Ta, and by 0.23 eV in Nb, where our DFT code found no binding. In 58 tests of r²SCAN, PBEsol and RPBE on small cells, these settings gave forces within 0.5% of those at 600 eV with the default cores.", "binding_energy_eV": {"PBEsol": 1.64, "r²SCAN": 1.7, "RPBE": 1.62}, "agreement": "All find attraction. They span 0.08 eV, or 5% of their mean size.", "by_place": {"about": "PBEsol's binding at each unlike place that it relaxed, on the relaxations' mesh, plus the finer meshes' change of the best place's binding. So the other rows can be 0.1 eV off.", "columns": ["x from the core's middle (Å)", "y", "the clean site's volume (% over the crystal's)", "nearest atoms", "binding (eV)"], "rows": [[-1.2, -0.7, -4.4, "9 Ta at 2.47–2.86 Å", 1.64], [1.2, -0.6, -4.3, "9 Ta at 2.48–2.87 Å", 1.65], [-2.2, 1.8, 9.8, "10 Ta at 2.63–3.14 Å", 0.32], [-2.6, -12.3, -0.2, "11 Ta at 2.68–3.19 Å", 0.04, "between the dislocations"]]}, "structures_in_PBEsol": {"about": "Of the main states. Atoms are given in Å from the guest, with z along the line, and at the core y normal to {110}. The crystal's nearest neighbours are 2.84 Å apart. A Löwdin charge depends on its basis, and suits only a comparison of the two places.", "clean_core": {"atoms_unlike_the_crystal's_by_common_neighbour_analysis_in_2.84_ang_of_line": {"other": 4}}, "at_the_core": {"ang_from_the_core's_middle": 1.4, "side": "the extra half-plane's (compressed)", "clean_site's_Voronoi_volume_percent_over_the_crystal's": -4.4, "nearest_atoms": "9 Ta at 2.47–2.86 Å", "ang_off_its_site": 0.13, "host_atoms_that_moved_over_0.3_bonds": 0, "Lowdin_charge_e": -0.08, "moment_added_to_the_cell_muB": 0.0, "atoms": ["P 0.00 0.00 0.00", "Ta -2.35 0.27 -0.71", "Ta 2.22 0.12 1.14", "Ta 1.17 -2.31 -0.76", "Ta -0.03 0.03 -2.72", "Ta 2.27 0.12 -1.62", "Ta -1.31 -2.19 1.15", "Ta -0.25 2.44 -1.36", "Ta -0.25 2.44 1.42", "Ta 0.01 0.03 2.86", "Ta -1.36 -2.25 -1.69", "Ta -2.43 0.27 2.10", "Ta 1.23 -2.39 2.09", "Ta 2.85 2.58 -0.13", "Ta -3.22 2.66 0.43"]}, "in_the_perfect_crystal": {"nearest_atoms": "14 Ta at 2.74–3.39 Å", "ang_off_its_site": 0.1, "host_atoms_that_moved_over_0.3_bonds": 0, "Lowdin_charge_e": -0.18, "moment_added_to_the_cell_muB": 0.0, "atoms": ["P 0.00 0.00 0.00", "Ta 0.01 0.02 2.74", "Ta -1.32 -2.28 0.85", "Ta -1.31 2.31 0.84", "Ta 2.66 0.02 0.83", "Ta 1.33 -2.25 -1.03", "Ta -2.62 0.03 -1.03", "Ta 1.33 2.30 -1.04", "Ta 0.02 0.02 -2.86", "Ta 1.34 -2.29 1.81", "Ta -2.66 0.02 1.81", "Ta 1.35 2.34 1.80", "Ta -1.33 -2.31 -2.00", "Ta -1.33 2.36 -2.01", "Ta 2.72 0.02 -2.02"]}}, "run_times": ["PBEsol relaxation of the host alone in the dipole's cell, with a search for lower electronic states, in our DFT code (414 atoms): 94 s on one H200.", "a search of a defect's sites and shapes, with the learned potential PET-MAD, 2 runs (216 to 414 atoms): 67 to 145 s each on 16 vCPUs (AMD EPYC, Intel Xeon).", "PBEsol relaxation of the defect in the dipole's cell, with a search for lower electronic states, in our DFT code, 4 runs (414 atoms): 86 to 92 s each on one H100.", "PBEsol single point of the host alone in the dipole's cell, on a finer mesh, in our DFT code (414 atoms): 33 s on one H200.", "PBEsol single point of the defect in the dipole's cell, on a finer mesh, in our DFT code, 2 runs (414 atoms): 30 to 31 s each on one H100.", "r²SCAN single point of the defect in the dipole's cell, with a search for lower electronic states, in our DFT code (414 atoms): 122 s on one H100.", "r²SCAN single point of the host alone in the dipole's cell, with a search for lower electronic states, in our DFT code (414 atoms): 128 s on one H100.", "RPBE single point of the defect in the dipole's cell, with a search for lower electronic states, in our DFT code (414 atoms): 76 s on one H100.", "RPBE single point of the host alone in the dipole's cell, with a search for lower electronic states, in our DFT code (414 atoms): 69 s on one H200.", "PBEsol relaxation of the host alone in the perfect supercell, with a search for lower electronic states, in our DFT code (216 atoms): 680 s on 16 vCPUs (AMD EPYC).", "PBEsol relaxation of the defect in the perfect supercell, with a search for lower electronic states, in our DFT code (216 atoms): 30 s on one H100.", "PBEsol single point of the host alone in the perfect supercell, on a finer mesh, in our DFT code (216 atoms): 20 s on one H200.", "PBEsol single point of the defect in the perfect supercell, on a finer mesh, in our DFT code (216 atoms): 19 s on one H100.", "r²SCAN single point of the defect in the perfect supercell, with a search for lower electronic states, in our DFT code (216 atoms): 41 s on one H100.", "r²SCAN single point of the host alone in the perfect supercell, with a search for lower electronic states, in our DFT code (216 atoms): 1,587 s on 16 vCPUs (AMD EPYC).", "RPBE single point of the defect in the perfect supercell, with a search for lower electronic states, in our DFT code (216 atoms): 30 s on one H100.", "RPBE single point of the host alone in the perfect supercell, with a search for lower electronic states, in our DFT code (216 atoms): 688 s on 16 vCPUs (AMD EPYC)."]}